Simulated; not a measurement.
{"material": "amorphous Si₅₉Y₃₄Al₇ oxide", "family": "silicate, aluminate and oxynitride glasses", "design": {"Al": 7, "Mg": 0, "Sr": 0, "La": 0, "Y": 34, "Sc": 0, "Ta": 0, "Ti": 0, "nitrogen": 0}, "nominal_atomic_percent": {"Si": 21.11, "Y": 12.16, "Al": 2.5, "O": 64.22}, "method": "One small cell of this glass, which a learned potential quenched from the melt. r²SCAN in the DFT code relaxed the atoms without spin, in a cell whose volume the potential had set, and HSE06 was run on the result. A gap lies between a cell's highest filled and lowest empty levels at Γ, so tail and defect states count. The formation energy is from the elements' crystals and O₂ and N₂ molecules, with no correction. The quench is many orders of magnitude faster than any real melt's, and the glass has no hydrogen or pores, so a deposited film may be denser or lighter. This composition may crystallise or unmix when it is really melted.", "check_against_measurements": "None of these values has been checked against measurements.", "atoms_in_the_cell": {"Al": 2, "O": 52, "Si": 17, "Y": 10}, "shows_crystalline_order": false, "formation_energy_ev_per_atom": -3.227, "r2scan_gap_ev": 4.861, "hse06_gap_ev": 5.944, "relaxation": {"converged": true, "steps": 8, "energy_change_ev": -0.117, "largest_force_left_ev_per_angstrom": 0.033}, "structure_from_the_learned_potential": {"cubic_cell_side_angstrom": 10.402, "positions_angstrom": {"Al": [[3.938, 8.313, 9.707], [8.179, 2.458, 1.564]], "O": [[1.338, 7.947, 5.246], [4.402, 4.497, 9.9], [9.545, 3.433, 2.294], [4.862, 8.293, 3.939], [1.058, 0.364, 7.696], [6.602, 2.908, 8.318], [4.484, 4.618, 7.339], [9.195, 0.996, 1.146], [9.976, 5.377, 4.064], [8.964, 4.17, 8.502], [10.048, 6.253, 10.13], [8.707, 8.7, 10.399], [3.02, 7.997, 0.73], [6.583, 5.368, 8.911], [3.427, 2.562, 5.815], [0.437, 8.206, 1.255], [1.897, 0.257, 5.074], [5.289, 0.577, 4.154], [10.103, 9.693, 4.137], [8.234, 0.964, 7.451], [1.938, 5.026, 0.42], [3.711, 6.328, 5.145], [5.616, 0.694, 7.709], [2.108, 9.231, 2.95], [4.342, 0.583, 1.428], [0.367, 2.78, 10.294], [6.746, 2.205, 5.65], [1.604, 3.785, 3.497], [5.971, 7.188, 5.977], [7.453, 3.474, 0.299], [1.855, 4.444, 7.055], [4.37, 6.919, 8.775], [7.238, 5.269, 3.784], [3.261, 2.45, 8.354], [6.578, 0.849, 0.186], [7.303, 1.859, 2.976], [8.786, 7.095, 2.609], [7.855, 8.597, 7.296], [10.082, 2.257, 4.697], [8.499, 7.025, 5.319], [5.488, 9.015, 10.247], [7.211, 9.22, 4.749], [5.069, 3.077, 3.708], [3.501, 2.984, 1.218], [0.598, 8.506, 9.017], [1.114, 0.258, 0.037], [6.506, 9.526, 2.272], [0.994, 1.633, 2.318], [1.771, 6.625, 2.774], [3.034, 9.651, 8.917], [4.215, 5.44, 1.96], [3.966, 8.918, 6.335]], "Si": [[3.242, 3.536, 7.096], [4.48, 7.711, 5.483], [7.527, 4.032, 9.152], [8.556, 6.155, 3.937], [6.8, 1.708, 7.206], [4.971, 5.451, 8.67], [7.39, 8.001, 5.916], [1.302, 9.294, 4.392], [6.203, 2.02, 4.122], [1.98, 7.976, 1.917], [3.43, 4.581, 0.871], [1.421, 9.92, 9.023], [10.084, 7.861, 10.195], [5.908, 9.5, 3.814], [0.286, 2.831, 3.345], [5.643, 10.179, 0.99], [0.339, 1.466, 0.777]], "Y": [[5.152, 5.244, 3.804], [4.792, 2.204, 9.929], [0.181, 5.455, 1.83], [8.931, 9.261, 2.298], [1.541, 5.806, 4.973], [3.328, 0.497, 6.856], [0.603, 4.437, 8.995], [10.018, 0.647, 6.024], [7.35, 9.763, 8.956], [3.223, 1.842, 3.12]]}}, "structure_relaxed_by_dft": {"cubic_cell_side_angstrom": 10.402, "positions_angstrom": {"Al": [[3.926, 8.284, 9.718], [8.207, 2.484, 1.578]], "O": [[1.362, 7.975, 5.25], [4.378, 4.489, 9.935], [9.578, 3.451, 2.299], [4.797, 8.362, 3.917], [1.095, 0.387, 7.686], [6.608, 2.868, 8.365], [4.484, 4.589, 7.364], [9.21, 1.011, 1.166], [10.005, 5.337, 4.084], [8.962, 4.158, 8.468], [10.024, 6.276, 10.095], [8.695, 8.716, 10.393], [3.009, 7.957, 0.737], [6.582, 5.346, 8.917], [3.412, 2.553, 5.811], [0.421, 8.204, 1.239], [1.954, 0.267, 5.043], [5.325, 0.601, 4.188], [10.129, 9.715, 4.138], [8.229, 0.947, 7.426], [1.919, 5.044, 0.435], [3.701, 6.322, 5.094], [5.628, 0.673, 7.661], [2.103, 9.23, 2.929], [4.317, 0.572, 1.448], [0.381, 2.775, 10.281], [6.74, 2.253, 5.668], [1.645, 3.75, 3.529], [5.968, 7.115, 5.811], [7.52, 3.509, 0.311], [1.86, 4.432, 7.071], [4.364, 6.891, 8.785], [7.297, 5.246, 3.769], [3.267, 2.419, 8.345], [6.548, 0.849, 0.172], [7.334, 1.899, 3.003], [8.827, 7.086, 2.658], [7.72, 8.546, 7.285], [10.095, 2.264, 4.696], [8.55, 7.016, 5.343], [5.458, 9.023, 10.249], [7.212, 9.168, 4.698], [5.076, 3.089, 3.7], [3.466, 3.003, 1.259], [0.569, 8.537, 8.994], [1.116, 0.261, 0.031], [6.496, 9.552, 2.265], [1.009, 1.642, 2.322], [1.725, 6.636, 2.784], [3.027, 9.624, 8.919], [4.191, 5.458, 1.988], [4.003, 8.873, 6.369]], "Si": [[3.239, 3.517, 7.101], [4.46, 7.705, 5.44], [7.541, 4.022, 9.152], [8.604, 6.129, 3.978], [6.802, 1.709, 7.209], [4.969, 5.419, 8.693], [7.371, 7.949, 5.877], [1.327, 9.311, 4.377], [6.22, 2.047, 4.14], [1.964, 7.975, 1.913], [3.403, 4.602, 0.907], [1.425, 9.934, 9.015], [10.069, 7.878, 10.174], [5.897, 9.521, 3.803], [0.3, 2.846, 3.348], [5.624, 10.193, 0.984], [0.35, 1.478, 0.782]], "Y": [[5.211, 5.266, 3.797], [4.719, 2.2, 9.981], [0.14, 5.501, 1.813], [8.919, 9.231, 2.319], [1.542, 5.837, 4.974], [3.365, 0.479, 6.847], [0.599, 4.444, 8.991], [10.032, 0.675, 6.017], [7.31, 9.757, 8.93], [3.195, 1.885, 3.182]]}}, "run_times": ["a learned potential's quench at 7 K/ps in LAMMPS, 4 melts to a run, 4 runs (397 to 402 atoms): 3,444 to 3,635 s each on 4 vCPUs (AMD EPYC).", "a learned potential's quench of 6 small cells in LAMMPS (81 atoms): 241 s on 4 vCPUs (AMD EPYC).", "r²SCAN relaxation, 6 runs (81 atoms): 20 to 49 s each on 16 vCPUs (AMD EPYC, Intel Xeon).", "r²SCAN single point, 6 runs (81 atoms): 6 to 11 s each on 16 vCPUs (AMD EPYC, Intel Xeon).", "HSE06 single point, 6 runs (81 atoms): 11 to 45 s each on 16 vCPUs (AMD EPYC, Intel Xeon)."]}